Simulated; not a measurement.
{"property": "segregation of a dopant, solute or vacancy to a planar fault", "host": "SiC", "host_structure": "4H", "fault": "triple Shockley stacking fault (5,3) on (0 0 0 1)", "guest": "As on a site of Si, at a charge of +1", "series": ["Guests on sites of Si at the triple Shockley stacking fault (5,3) on (0 0 0 1) in 4H-SiC"], "definition": "A segregation energy is that of the cell with the guest at a site, less that with it at the reference, 13.5 Å from the fault's middle. A negative one means that the fault binds the guest. The fault's numbers are Zhdanov's, counted towards the Si face. The cell has a uniform background of opposite charge, and no free carriers. The record is for this charge alone, which needn't be the stable one. The fault is polar: in r²SCAN an electron's potential energy steps by −0.251 eV across it, as the height rises towards the cation face. So a positive guest lies 0.251 eV higher anywhere above the fault, until free carriers screen the step. Its energies are shifted to count from the crystal on the other side, with the repeated cell's own field taken out. Every method takes r²SCAN's step, so they agree more than they otherwise would. The perfect crystal has two unlike sites, and the reference is the lower, which is cubic. Far from the fault the hexagonal one lies 0.000 eV higher in r²SCAN, and that much of such a site's energy isn't the fault's doing.", "method": "r²SCAN in VASP 6.6.1, with plane waves and PAW, in a fixed periodic cell of 288 sites, in which the faults lie 30 Å apart and the guest 10.7 Å from its images. The learned potential PET-MAD, which knows no charge, relaxed 24 starts, with the guest or its neighbours pushed off each site. r²SCAN relaxed every atom, from each ideal site, shaken and without symmetry. It took the PAW files C, Si and As, and our own optimiser moved the atoms. Any Bader charges are critic2's, on VASP's grid, and any moments are within the PAW spheres. The plane waves had a cutoff of 500 eV, with Gaussian smearing of 0.01 eV, and energies are taken to zero width. The k-mesh was 2×2×1, shifted off Γ. Each final structure was run with and without spin, unless it had closed shells and a gap of over 0.4 eV, and the lower state kept. HSE06 and PBEsol repeated the main sites as single points on r²SCAN's structures, at 500 and 500 eV. The structures were scaled by 1.001 for PBEsol, which brings the pure host to that functional's own volume. HSE06 began from r²SCAN's spin, at the one k-point (¼, ¼, ¼) and with a coarser grid for the orbitals, and its energies add r²SCAN's change from those to its own mesh and grid. There is no spin–orbit coupling, and no vibration or temperature. Neighbours are listed out to 2.30 Å, or to 1.22 times the nearest one's distance if that is more. The clean fault's and the perfect crystal's values are from smaller cells, with their own meshes and cutoffs. VASP's warning BRMIX is harmless where it comes from starting a charged cell with neutral atoms' densities.", "known_errors": "No segregation energy has been checked against a measurement. Wider or longer cells moved ten guests' energies by 0.003 eV (3%) on average, and at most by 0.019. A search with about three times the starts, and harder shakes, changed one of 32 cases drawn at random by over 0.01 eV: an interstitial H, by 0.08. None of those guests had a lone pair. Any checks and tests that are quoted were made in another program, our DFT code, on like cells. On 33 cases in semiconductors, the two programs' segregation energies differed on average by 0.005 eV (2%) in r²SCAN and 0.004 (2%) in HSE06, and at most by 0.04 of 1.5 eV.", "segregation_energy_on_the_site_nearest_the_fault's_middle_eV": {"r2SCAN": 0.153, "HSE06": 0.155, "PBEsol": 0.152}, "agreement": "The methods agree on the sign. They span 0.003, or 2% of their mean size.", "lowest_site_near_the_fault": {"height_ang": -3.46, "segregation_energy_eV": {"r2SCAN": 0.085, "HSE06": 0.085, "PBEsol": 0.085}}, "sites": [{"height_ang": -0.95, "segregation_energy_eV": {"r2SCAN": 0.153, "HSE06": 0.155, "PBEsol": 0.152}, "r2SCAN": {"without_the_guest": {"stacking": "cubic", "neighbours_ang": "4 C at 1.884"}, "neighbours_ang": "4 C at 1.927", "move_off_the_site_ang": 0.0, "bader_charge_e": 1.3, "gap_on_a_mesh_that_misses_the_band_edges_eV": 2.03}}, {"height_ang": 1.57, "segregation_energy_eV": {"r2SCAN": 0.193, "HSE06": 0.198, "PBEsol": 0.193}, "r2SCAN": {"without_the_guest": {"stacking": "hexagonal", "neighbours_ang": "3 C at 1.885, 1 C at 1.893"}, "neighbours_ang": "3 C at 1.928, 1 C at 1.936", "move_off_the_site_ang": 0.0, "bader_charge_e": 1.3, "gap_on_a_mesh_that_misses_the_band_edges_eV": 2.09}}, {"height_ang": -3.46, "segregation_energy_eV": {"r2SCAN": 0.085, "HSE06": 0.085, "PBEsol": 0.085}, "r2SCAN": {"without_the_guest": {"stacking": "cubic", "neighbours_ang": "3 C at 1.883, 1 C at 1.888"}, "neighbours_ang": "4 C at 1.928", "move_off_the_site_ang": 0.0, "bader_charge_e": 1.3, "gap_on_a_mesh_that_misses_the_band_edges_eV": 2.03}}, {"height_ang": 4.09, "segregation_energy_eV": {"r2SCAN": 0.187}, "r2SCAN": {"without_the_guest": {"stacking": "cubic", "neighbours_ang": "4 C at 1.884"}, "neighbours_ang": "4 C at 1.925", "move_off_the_site_ang": 0.01, "bader_charge_e": 1.3, "gap_on_a_mesh_that_misses_the_band_edges_eV": 2.19}}, {"height_ang": -13.53, "role": "the reference", "stands_at_eV": 0.0, "r2SCAN": {"without_the_guest": {"stacking": "cubic", "neighbours_ang": "4 C at 1.884"}, "neighbours_ang": "4 C at 1.923", "move_off_the_site_ang": 0.01, "bader_charge_e": 1.3, "gap_on_a_mesh_that_misses_the_band_edges_eV": 2.43}}, {"height_ang": 14.15, "segregation_energy_eV": {"r2SCAN": 0.251}, "r2SCAN": {"without_the_guest": {"stacking": "hexagonal", "neighbours_ang": "3 C at 1.885, 1 C at 1.892"}, "neighbours_ang": "3 C at 1.929, 1 C at 1.937", "move_off_the_site_ang": 0.0, "bader_charge_e": 1.3, "gap_on_a_mesh_that_misses_the_band_edges_eV": 2.48}}], "clean_fault_r2SCAN": {"energy_mJ_per_m2": -3.8, "expansion_along_the_normal_ang": -0.014, "volume_for_each_site_ang3": 10.31}, "perfect_crystal_r2SCAN": {"space_group": "P6_3mc (186)", "unstrained_cell_to_which_the_indices_refer": {"a_ang": 3.076, "b_ang": 3.076, "c_ang": 10.071, "alpha": 90.0, "beta": 90.0, "gamma": 120.0}, "bulk_modulus_at_fixed_shape_and_sites_GPa": 228, "unstrained_gap_on_its_own_denser_mesh_eV": 2.61}, "structures_r2SCAN": {"about": "The atoms are those nearest the guest, in Å from it, with z along the fault's normal.", "cell_ang": [[9.228, -5.328, 0.0], [0.0, 10.655, 0.0], [-1.538, -0.888, 30.199]], "at_a_height_of_-0.95_ang": ["As 0.000 0.000 0.000", "C 1.573 -0.908 -0.643", "C -1.573 -0.908 -0.643", "C 0.000 1.816 -0.642", "C 0.001 0.001 1.928", "Si 3.103 0.011 0.008", "Si -1.542 -2.693 0.009", "Si 1.542 -2.693 0.008", "Si -3.103 0.011 0.009", "Si -1.561 2.682 0.008", "Si 1.561 2.682 0.008", "Si -0.001 1.782 -2.551", "Si 1.542 -0.892 -2.551", "Si -1.544 -0.891 -2.551", "Si -1.560 0.902 2.540", "Si 0.000 -1.802 2.539", "Si 1.561 0.902 2.539"], "at_the_reference": ["As 0.000 0.000 0.000", "C -1.570 0.906 -0.644", "C 0.000 -1.812 -0.644", "C 0.000 0.000 1.924", "C 1.570 0.906 -0.644", "Si 1.542 2.693 0.003", "Si 3.103 -0.011 0.003", "Si -1.561 -2.682 0.002", "Si 1.561 -2.682 0.002", "Si -3.103 -0.011 0.002", "Si -1.542 2.693 0.003", "Si -1.561 -0.902 2.534", "Si 0.000 1.803 2.535", "Si 1.561 -0.901 2.535", "Si -1.546 0.892 -2.558", "Si -0.001 -1.785 -2.558", "Si 1.545 0.892 -2.558", "C -0.001 0.000 -3.151"]}, "run_times": ["r²SCAN relaxation of the perfect crystal, in VASP (8 atoms): 614 s on 16 vCPUs (AMD EPYC).", "r²SCAN relaxation of a fault, with single points of it and of the perfect crystal, in VASP, 2 runs (24 to 48 atoms): 585 to 2,014 s each on 32 vCPUs (AMD EPYC, Intel Xeon).", "a search of a guest's sites and forms on the learned potential PET-MAD (288 atoms): 176 s on 16 vCPUs (AMD EPYC).", "r²SCAN runs of the wide cell without a guest, in VASP, 2 runs (288 atoms): 875 to 6,563 s each on 32 vCPUs (AMD EPYC).", "r²SCAN relaxation and single point of a guest at one site, in VASP, 6 runs (288 atoms): 3,234 to 5,693 s each on 32 vCPUs (AMD EPYC, Intel Xeon).", "HSE06 single points on r²SCAN's structures, in VASP, 4 runs (288 atoms): 1,943 to 3,868 s each on 32 vCPUs (AMD EPYC, Intel Xeon).", "PBEsol search for the perfect crystal's volume, in VASP (8 atoms): 41 s on 16 vCPUs (AMD EPYC).", "PBEsol single points on r²SCAN's structures, in VASP, 4 runs (288 atoms): 412 to 550 s each on 32 vCPUs (AMD EPYC)."]}